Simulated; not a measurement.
{"film": "amorphous In–Ga–Zn oxide (In:Ga:Zn = 2:3:1)", "defect": "an oxygen vacancy", "series": "Oxygen vacancies in amorphous In–Ga–Zn oxide (In:Ga:Zn = 2:3:1), from site to site", "method": "Plane-wave PAW DFT in our DFT code, at the one k-point (¼, ¼, ¼) and at the film's own fixed lattice. r²SCAN found the structures, with the middle of a smooth cutoff at 330 eV in the searches and then at 540 eV. HSE06, DD-PBE0 and HISS are single points at those structures, at 510 eV. DD-PBE0 has 1/ε∞ = 0.282 of exact exchange, by the film's calculated ε∞, and HISS is a double range-separated hybrid. An even number of electrons was relaxed without spin, and then tested for a lower magnetic state in r²SCAN, but in the hybrids only at saddles with a narrow gap. \"HSE06, relaxed\" is no single point, but has each structure converged again in HSE06. At each charge DFT relaxed starting structures about the site, and for a full shell that stayed there a learned potential proposed more. The lowest form at the site was taken, which needn't be the lowest in the cell. Where hops were searched, it then settled, step by step, into any lower minimum that it reaches with its electrons kept, either over less than 0.2 eV or, if that minimum is no hop away, by a way no higher than its lowest hop. Values are for the settled form unless they say otherwise. A vacancy lies at that O site of the perfect film which is left over when all O are matched to those by the least movement, so it can move while trapped electrons stay on some of the same metals. An ionised one often settles at another site, and its main level then includes that move. Annealing, which wasn't done, would let an ionised one find lower sites and the glass close up further about it, and so raise its levels. A hop moves an O or H by over 1.5 Å to another site, or changes what an H is bonded to. It keeps any trapped electrons at every minimum and saddle on its way, and in r²SCAN has a barrier back of at least 0.15 eV. Its barrier is r²SCAN's highest saddle over the start, with no zero-point energy or correction for images. Where it has several, those within 0.1 eV of that one were tested too, and some lower ones, as where its prefactor is large. Its rate adds the waiting time over any of them that lengthens the wait by a quarter or more in some method. An untested one may still be the slowest. A rate is along that one way, and counts no time in any minimum but the start. A hop's end may fall further. A single hop may be undone, so these aren't the activation energies of diffusion. Climbing-image nudged elastic bands (NEBs) ran towards the likeliest neighbouring minima. A saddle was sought at each hump, and any that converged was relaxed down both sides, until saddles, or NEBs with no hump, joined the two ends, or a few rounds had run. The lowest hops found are given, with each sort of end in turn. Rates are from harmonic transition-state theory with quantum modes and no thermal expansion, times Skodje and Truhlar's tunnelling factor for a parabolic barrier. A prefactor is one saddle's rate divided by exp(−barrier/kT), so it includes the zero-point energy, which the barrier leaves out. Every method's rate has r²SCAN's prefactor, in which any other mode within 15 cm⁻¹ of zero counts as 15. The modes are the whole cell's, at the lower cutoff. Structures and charges are r²SCAN's. In, Ga and Zn count as bonded to O within 2.65, 2.35 and 2.5 Å, and to H within 2.45, 2.2 and 2.25. A bond to O is broken or made if it passes that by 0.15 Å on both sides. Coordinates are in Å from the O, the vacant site, the H or the middle of two H.", "film's_making": "The film is modelled by 8 cubic, periodic and stoichiometric cells of 174 atoms, with no surface and no hydrogen of their own. A learned potential cooled each from a melt, at 10 K/ps from 1,900 to 700 K, at no pressure. r²SCAN relaxed the cells to zero pressure, though a cube keeps a shear stress of about 1 GPa, and aged them: it put a vacancy (neutral, and +2) or a proton at each O, or a hydride beside each metal atom, relaxed, undid that and relaxed again, and kept any form that was over 0.04 eV lower with no O–O or metal–metal bond. A wider search can still find lower ones. A sputtered or ALD film isn't made so, and its structure may differ.", "known_errors": "At 34 sites r²SCAN's search was repeated with twice the effort and another seed. Of their 50 lowest barriers, 37 stayed within 0.05 eV. The rest moved by a median of 24%, and three several-fold, mostly as the defect began in another form. At the full cutoff and with opposite finite differences, 12 hops' r²SCAN prefactors moved by 0.08 of a decade (root mean square; 20%), but the harmonic approximation itself wasn't tested. Converged again in cells eight times as large, in r²SCAN at the lower cutoff, 61 barriers moved by 0.10 eV (root mean square; 12% of their mean), and most where the defect rearranges the film widely. Nine more had saddles whose filled level lay over r²SCAN's conduction edge or within 0.3 eV of it, and at least four of those ionised. Even with their electrons kept at the defect, the nine fell by 25% on average (17% in HSE06 at those structures), and two by over 75%. At the same structures, 31 r²SCAN barriers differed in VASP by 0.05 eV (root mean square; 6%). Against the RPA at the same structures, 36 barriers of defects with H were on average 12% lower in r²SCAN, and 7 to 8% in HSE06 and DD-PBE0, while HISS's scattered by 12%. For 24 of bare vacancies, the root mean square difference was 5% in HSE06 and DD-PBE0, 10% in r²SCAN and 14% in HISS. ", "lab_check": "We found no measured barrier or rate that is known to be this defect's, so these values are unchecked. Models of films' anneals and transistors' drift that were built on like calculations have missed their tests against measurements.", "cell": {"atoms": "In24 Ga36 Zn12 O102", "side_Å": 12.98, "film's_density_g/cm³": 5.81}, "site": "cell 2, site 117 (InGa2), an O that was chosen at random, apart from its cell's others, but its defect then led to a lower form of the cell, in which it needn't be a typical one", "charges": [{"charge": "+2", "start": {"vacant_O_site_in_the_perfect_film,_which_isn't_the_chosen_one": {"its_metals_(and_how_many_O_each_has)": "Ga at 1.85 Å (4 O), Ga at 1.89 Å (5 O), Zn at 1.96 Å (4 O)", "Bader_charge_e": -1.32, "electron's_potential_energy_over_the_mean_at_O_eV": 0.41}}, "search": "21 relaxations at neighbouring places, 46 NEBs and 56 saddles", "hops": [{"hop": "the vacancy moves", "saddles_on_the_way": 1, "film's_change": {"furthest_move": "O by 1.53 Å", "move_over_0.5_Å": "4 O, 1 Ga, 1 Zn and 1 In", "bonds_broken": "2 In–O and 2 Ga–O", "bonds_made": "1 In–O, 3 Ga–O and 1 Zn–O"}, "saddle": {"its_unstable_mode_moves_most": "Ga", "moving_O's_metals": "Ga at 1.86 Å (4 O), Ga at 1.94 Å (5 O), In at 2.51 Å (6 O)", "atoms_within_3.5_Å_of_the_moving_O_xyz": "O 0.00 0.00 0.00; Ga -0.58 -1.22 -1.28; Ga 1.67 -0.64 0.76; Ga 1.24 1.53 -1.54; In -1.90 1.21 1.11; O 2.29 0.04 -1.14; O 0.00 2.07 1.93; O -2.14 1.64 -0.91; O 1.09 -0.76 2.64; O -0.82 -2.86 -0.40; O 0.63 -1.58 -2.62; O -2.14 -0.90 -2.12; O 1.90 -2.49 0.62; Ga 0.10 0.70 3.18; O -1.68 0.25 2.95; O -0.02 2.38 -2.51", "imaginary_wavenumber_cm⁻¹": 101}, "end": {"metals_about_the_emptied_site": "InGa2"}, "end_over_the_start_eV": {"r²SCAN": 0.39, "HSE06": 0.22, "DD-PBE0": 0.2, "HISS": 0.12, "HSE06, relaxed": 0.22}, "barrier_eV": {"r²SCAN": 0.62, "HSE06": 0.5, "DD-PBE0": 0.48, "HISS": 0.41, "HSE06, relaxed": 0.5}, "barrier's_range_across_methods": {"eV": 0.2, "percent_of_their_mean": 41}, "zero-point_change_eV": 0.04, "rates": {"100 °C": {"prefactor_THz": 0.094, "log10_of_the_rate_per_second": {"r²SCAN": 2.6, "HSE06": 4.3, "DD-PBE0": 4.5, "HISS": 5.4, "HSE06, relaxed": 4.3}, "range_in_decades": 2.8}, "250 °C": {"prefactor_THz": 0.11, "log10_of_the_rate_per_second": {"r²SCAN": 5.1, "HSE06": 6.3, "DD-PBE0": 6.5, "HISS": 7.1, "HSE06, relaxed": 6.3}, "range_in_decades": 2.0}, "400 °C": {"prefactor_THz": 0.12, "log10_of_the_rate_per_second": {"r²SCAN": 6.4, "HSE06": 7.4, "DD-PBE0": 7.5, "HISS": 8.0, "HSE06, relaxed": 7.4}, "range_in_decades": 1.5}}}, {"hop": "the vacancy moves", "saddles_on_the_way": 2, "at_the_highest": "a rearrangement on the way", "film's_change": {"furthest_move": "O by 1.77 Å", "move_over_0.5_Å": "2 O and 2 Ga", "bonds_broken": "1 In–O and 4 Ga–O", "bonds_made": "2 Ga–O"}, "saddle": {"its_unstable_mode_moves_most": "O", "moving_O's_metals": "Ga at 1.78 Å (4 O), Ga at 1.82 Å (4 O)", "atoms_within_3.5_Å_of_the_moving_O_xyz": "O 0.00 0.00 0.00; Ga -1.15 -0.72 -1.15; Ga 0.26 0.14 1.80; Ga 1.59 -1.63 -1.35; O 0.09 -1.39 -2.33; O 0.07 -1.65 2.25; O -1.08 1.31 2.34; O 1.83 1.00 2.08; O 0.45 1.82 -2.31; O 2.69 -0.16 -1.31; O -1.97 -2.20 -0.47; Zn 3.05 0.60 0.68; O -2.61 0.16 -1.97; Ga -2.74 1.08 1.62", "imaginary_wavenumber_cm⁻¹": 110}, "end": {"metals_about_the_emptied_site": "InGa2"}, "end_over_the_start_eV": {"r²SCAN": 0.56, "HSE06": 0.47, "DD-PBE0": 0.46, "HISS": 0.35, "HSE06, relaxed": 0.45}, "barrier_eV": {"r²SCAN": 0.91, "HSE06": 0.88, "DD-PBE0": 0.89, "HISS": 0.83, "HSE06, relaxed": 0.87}, "barrier's_range_across_methods": {"eV": 0.08, "percent_of_their_mean": 9}, "zero-point_change_eV": 0.0, "rates": {"100 °C": {"prefactor_THz": 14.0, "log10_of_the_rate_per_second": {"r²SCAN": 0.8, "HSE06": 1.2, "DD-PBE0": 1.2, "HISS": 1.9, "HSE06, relaxed": 1.4}, "range_in_decades": 1.1}, "250 °C": {"prefactor_THz": 15.0, "log10_of_the_rate_per_second": {"r²SCAN": 4.4, "HSE06": 4.7, "DD-PBE0": 4.7, "HISS": 5.2, "HSE06, relaxed": 4.8}, "range_in_decades": 0.8}, "400 °C": {"prefactor_THz": 16.0, "log10_of_the_rate_per_second": {"r²SCAN": 6.4, "HSE06": 6.6, "DD-PBE0": 6.6, "HISS": 7.0, "HSE06, relaxed": 6.7}, "range_in_decades": 0.6}}}, {"hop": "the vacancy moves", "saddles_on_the_way": 2, "film's_change": {"furthest_move": "O by 2.21 Å", "move_over_0.5_Å": "6 O, 3 Zn, 2 Ga and 1 In", "bonds_broken": "1 In–O, 4 Ga–O and 2 Zn–O", "bonds_made": "4 Ga–O and 3 Zn–O"}, "saddle": {"its_unstable_mode_moves_most": "O", "moving_O's_metals": "Zn at 1.92 Å (4 O), Zn at 1.97 Å (5 O), In at 2.15 Å (6 O)", "atoms_within_3.5_Å_of_the_moving_O_xyz": "O 0.00 0.00 0.00; Zn -0.45 1.84 0.35; Zn 0.27 -0.49 1.89; In 0.83 -1.73 -0.97; O 1.09 1.61 1.80; O 0.10 -2.50 0.93; Ga -1.47 -0.41 -2.22; O -0.49 1.05 -2.56; O -1.20 -2.07 -1.50; O 1.94 -0.40 -2.19; In 1.59 1.64 -2.28; O -0.17 3.15 -1.11; O -1.06 0.17 3.21; O -1.56 2.41 1.84; Ga 2.73 1.75 1.14", "imaginary_wavenumber_cm⁻¹": 67}, "end": {"metals_about_the_emptied_site": "InGaZn"}, "end_over_the_start_eV": {"r²SCAN": 0.29, "HSE06": 0.26, "DD-PBE0": 0.29, "HISS": 0.39, "HSE06, relaxed": 0.25}, "barrier_eV": {"r²SCAN": 0.95, "HSE06": 0.95, "DD-PBE0": 0.95, "HISS": 0.99, "HSE06, relaxed": 0.94}, "barrier's_range_across_methods": {"eV": 0.06, "percent_of_their_mean": 6}, "zero-point_change_eV": -0.01, "rates": {"100 °C": {"prefactor_THz": 0.81, "log10_of_the_rate_per_second": {"r²SCAN": -0.9, "HSE06": -0.9, "DD-PBE0": -0.9, "HISS": -1.5, "HSE06, relaxed": -0.7}, "range_in_decades": 0.8}, "250 °C": {"prefactor_THz": 0.79, "log10_of_the_rate_per_second": {"r²SCAN": 2.8, "HSE06": 2.8, "DD-PBE0": 2.8, "HISS": 2.3, "HSE06, relaxed": 2.9}, "range_in_decades": 0.6}, "400 °C": {"prefactor_THz": 0.78, "log10_of_the_rate_per_second": {"r²SCAN": 4.8, "HSE06": 4.8, "DD-PBE0": 4.8, "HISS": 4.5, "HSE06, relaxed": 4.9}, "range_in_decades": 0.4}}}]}, {"charge": "0", "start": {"vacant_O_site_in_the_perfect_film": {"its_metals_(and_how_many_O_each_has)": "Ga at 1.84 Å (4 O), Ga at 1.85 Å (5 O), In at 2.19 Å (6 O)", "Bader_charge_e": -1.28, "electron's_potential_energy_over_the_mean_at_O_eV": 0.32}, "trapped_electrons": {"of_the_highest_filled_level": "Ga with 3 O has 19% (and gains 0.67 e), Ga with 3 O has 18% (and gains 0.56 e)", "closest_of_those_metals": "Ga–Ga at 2.48 Å, against 3.19 in the perfect film"}}, "search": "12 relaxations at neighbouring places, 12 NEBs and 18 saddles", "ionising": "It can give electrons to the conduction band. In r²SCAN the lowest such way found has its top 0.76 eV over the start. That is only an upper bound, and has no rate, since the band lies well over its true edge at this k-point.", "hops": "None with a converged saddle and its electrons trapped all the way was found within about 3.5 eV, which doesn't show that there is none."}], "note_on_the_runs": "A run of rough relaxations has up to four, with the time of all and the steps of the longest.", "run_times": ["rough r²SCAN relaxations of a search, in our DFT code, 14 runs (173 atoms): 79 to 1,833 s each on 4 vCPUs (AMD EPYC, Intel Xeon).", "rough r²SCAN bands, with their saddles and descents, in our DFT code, 48 runs (173 atoms): 302 to 6,244 s each on 8 vCPUs (AMD EPYC, Intel Xeon).", "rough r²SCAN bands, with their saddles and descents, in our DFT code, 27 runs (173 atoms): 207 to 2,943 s each on 4 vCPUs (AMD EPYC, Intel Xeon).", "rough r²SCAN bands, with their saddles and descents, in our DFT code, 101 runs (173 atoms): 11 to 103 s each on one H100.", "rough r²SCAN relaxations of a search, in our DFT code, 10 runs (173 atoms): 10 to 26 s each on one H100.", "r²SCAN saddle search and single point, in our DFT code, 4 runs (173 atoms): 14 to 24 s each on one H100.", "single points in HSE06, DD-PBE0, HISS, with the search for lower states, in our DFT code, 6 runs (173 atoms): 39 to 63 s each on one H100.", "HSE06 saddle search and single point, in our DFT code, 3 runs (173 atoms): 30 to 41 s each on one H100.", "r²SCAN relaxation and single point, in our DFT code, 3 runs (173 atoms): 13 to 20 s each on one H100.", "HSE06 relaxation and single point, in our DFT code, 3 runs (173 atoms): 24 to 25 s each on one H100.", "the whole cell's rough r²SCAN force constants, by finite differences, in our DFT code, 4 runs (173 atoms): 180 to 227 s each on one H100."]}